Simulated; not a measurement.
{"reaction": "Ni(dmap)2 + Al(CH3)2Cl → Ni(dmap)Cl + Al(dmap)(CH3)2", "what": "Exchange of ligands in the gas: dmap on Ni changes places with Cl on the Al of Al(CH3)2Cl.", "abbreviations": {"dmap": "1-dimethylamino-2-propoxide, C5H12NO"}, "about": "One reaction of two uncharged molecules in the gas. The first is a precursor for atomic layer or chemical vapour deposition, a fragment of one or the product of its earlier exchanges, and the other a co-reactant, etchant, by-product or radical that it may meet. Such reactions run where doses overlap, and are only analogues of those on a surface. The reaction was listed by rule, so the same pair may react faster in another way, and its molecules may never have been made. Each is taken as a monomer, though some, such as BH3 and many of Al's, dimerise. Formulas show which atoms are joined, and no multiple bonds.", "method": {"program": "PySCF 2.15.1, in Gaussian basis sets with density fitting. Elements beyond Kr have scalar-relativistic core potentials, and lighter ones no relativity.", "search": "The learned potential OrbMol-v2 searched each molecule's shapes, conformers and spins. It sought the path from random guesses with the bonds half made, and by drawing the free molecules together, and followed each saddle down on both sides. Isomers of one complex are taken to interconvert freely.", "structures": "The lowest few forms of each molecule and the lowest path's saddles were relaxed in ωB97X-D3(BJ), in def2-TZVP with def2-SVP on C and H. So were that path's intermediates, and the reactants' complex and the deepest one where the potential binds them by over 34 kJ/mol, in one whole spin. That functional also gave the harmonic vibrations (by finite differences), the dipoles, the Mayer bond orders and the Hirshfeld charges, whose free atoms are spherical, spin-restricted Hartree–Fock ones.", "energies": "Single points on those structures in def2-TZVPD, with no counterpoise correction. ωB97M-V is the main method, and each molecule has the spin that is lowest in it. Open shells are unrestricted, and so is a singlet saddle, pair's complex or molecule with a partly filled d shell, where ωB97X-D3(BJ) finds that lower. Those states were tested for stability only in that functional, from which the others start. The d⁰ molecules of Cr, Ru and Os were tested too, unless a doubt says otherwise, but are taken as open shells only where all four functionals prefer that by 8 kJ/mol or more, since exact exchange favours it. Other singlet molecules are restricted and untested. r²SCAN has no exact exchange, and usually puts barriers too low. Spin–orbit coupling is left out, but for the levels of free O, OH and halogen atoms, which are from separate first-order PBE0 runs in our DFT code.", "thermal_terms": "Ideal gases at 1 bar, of rigid rotors with unscaled harmonic vibrations, each in one conformer. The entropy of modes under about 100 cm⁻¹ is damped by Grimme's formula. All the methods share these terms.", "rates": "Transition-state theory from the free reactants over each saddle, with Eckart's tunnelling. That is in series with their meeting, as hard spheres 5 Å across, and with the products' parting, by detailed balance with such a meeting (or for a single product, with its falling apart at kT/h). They're forward rates, in the limit of high pressure, with any complex in a steady state. An error of 10 kJ/mol changes one eightfold at 300 °C. The shared entropies' error can be tenfold too, and isn't in the spread."}, "known_errors": ["Against measurements on small molecules, ωB97M-V missed three of our five marks. Its reaction enthalpies are off by 7 kJ/mol on average (8%) in 27 cases with no transition metal, which passed, and by 20 (24%) in 14 with one, which missed. Its 16 rates of abstraction are off threefold on average, which passed. Its 12 other rates are off twentyfold, and their changes between like cases by 106%, which missed. The worst are its only two of transition metals: Ti(NMe2)4 with NH3 is ten million times too slow, for no known reason, and Fe(CO)4 with H2, which changes spin, 20,000 times too fast. Its 20 activation energies are off by 7 kJ/mol (42%), which missed. In that order CCSD(T), which lacks that Ti case, is off by 6%, 16%, elevenfold, eightfold and 21%. Four more cases have no calculated rate. Nearly all the rates are of silanes and germanes, and none is of Mo, W, Ru, Rh or Ir, nor of an exchange between centres, a silylation, an addition to an oxo or a transfer of O.", "In 47 random cases with a rate, most of them small, a separate search from other random starts gave one over ten times higher in 1 (2%), by 300,000 times, and over ten times lower in 2.", "DFT refines only the potential's lowest saddle for a stage, unless that fails. "], "molecules": {"Ni(dmap)2": {"spin": "singlet", "other_spins_over_it_kJ_mol": {"triplet": {"ωB97M-V": 12.9, "PW6B95-D3(BJ)": 12.9, "PBE0-D3(BJ)": 5.3, "r²SCAN-D4": 21.1}}, "reacting_bonds": ["Ni–O 1.84 Å, order 0.71; summed over that group's 2 donor atoms, 1.19"], "charges_e": ["Ni +0.17"], "dipole_D": 0.41, "symmetry_number": 2}, "Al(CH3)2Cl": {"spin": "singlet", "reacting_bonds": ["Al–Cl 2.11 Å, order 1.14"], "charges_e": ["Al +0.58"], "dipole_D": 2.18, "symmetry_number": 2}, "Ni(dmap)Cl": {"spin": "triplet", "other_spins_over_it_kJ_mol": {"singlet, as one determinant that mixes spins (⟨S²⟩ is 0.76 in ωB97M-V), so the pure spin's gap can be twice this": {"ωB97M-V": 41.2, "PW6B95-D3(BJ)": 34.6, "PBE0-D3(BJ)": 38.3, "r²SCAN-D4": 37.8}}, "reacting_bonds": ["Ni–Cl 2.14 Å, order 0.94"], "charges_e": ["Ni +0.34"], "dipole_D": 5.79, "symmetry_number": 1}, "Al(dmap)(CH3)2": {"spin": "singlet", "reacting_bonds": ["Al–O 1.76 Å, order 0.96; summed over that group's 2 donor atoms, 1.43"], "charges_e": ["Al +0.46"], "dipole_D": 5.09, "symmetry_number": 1}}, "reaction_enthalpy_at_298_K_kJ_mol": {"ωB97M-V": -59.4, "PW6B95-D3(BJ)": -62.8, "PBE0-D3(BJ)": -68.6, "r²SCAN-D4": -48.2, "range": "20.4 kJ/mol, 34% of their mean size", "signs": "agree"}, "of_which_zero_point_kJ_mol": -0.1, "reaction_entropy_at_298_K_J_mol_K": 31.4, "ωB97M-V_reaction_free_energy_at_1_bar_kJ_mol": {"100 °C": -71.6, "200 °C": -75.6, "300 °C": -79.7, "400 °C": -83.8}, "paths": [{"whole_spin": "singlet", "tries": 320, "path": "The lowest found, which DFT didn't confirm whole, so it has no rate. A lower one may exist.", "stages": [{"no_saddle_in_DFT": "The potential has one between the reactants' complex and an intermediate with both the old and the new bonds. Its run crashed, or ran out of time or memory."}, {"no_saddle_in_DFT": "The potential has one between an intermediate with both the old and the new bonds and the products' complex. Its run crashed, or ran out of time or memory."}], "lowest_complexes_found": [{"what": "the products' complex", "enthalpy_over_the_free_reactants_at_298_K_kJ_mol": {"ωB97M-V": -219.4, "PW6B95-D3(BJ)": -222.4, "PBE0-D3(BJ)": -212.5, "r²SCAN-D4": -200.7, "range": "21.7 kJ/mol, 10% of their mean size", "signs": "agree"}, "entropy_at_298_K_J_mol_K": -209.1, "parting": ["Ni–O 1.88 Å, order 0.43", "Al–Cl 4.64 Å, order 0.00"], "forming": ["Ni–Cl 2.18 Å, order 0.80", "Al–O 1.86 Å, order 0.61; summed over that group's 2 donor atoms, 0.91"], "other_bonds_between_the_two": ["O–Al 1.95 Å, order 0.45"], "charge_on_the_first_reactants_atoms_e": 0.45}, {"what": "the reactants' complex", "enthalpy_over_the_free_reactants_at_298_K_kJ_mol": {"ωB97M-V": -177.1, "PW6B95-D3(BJ)": -177.5, "PBE0-D3(BJ)": -171.4, "r²SCAN-D4": -162.9, "range": "14.6 kJ/mol, 8% of their mean size", "signs": "agree"}, "entropy_at_298_K_J_mol_K": -207.0, "parting": ["Ni–O 1.94 Å, order 0.44; summed over that group's 2 donor atoms, 0.92", "Al–Cl 2.20 Å, order 0.90"], "forming": ["Ni–Cl 3.18 Å, order 0.08", "Al–O 1.85 Å, order 0.61"], "charge_on_the_first_reactants_atoms_e": 0.33}, {"what": "an intermediate with both the old and the new bonds", "enthalpy_over_the_free_reactants_at_298_K_kJ_mol": {"ωB97M-V": -125.7, "PW6B95-D3(BJ)": -129.3, "PBE0-D3(BJ)": -126.4, "r²SCAN-D4": -116.9, "range": "12.4 kJ/mol, 10% of their mean size", "signs": "agree"}, "entropy_at_298_K_J_mol_K": -201.5, "parting": ["Ni–N 2.06 Å, order 0.49", "Al–Cl 2.39 Å, order 0.49"], "forming": ["Ni–Cl 2.28 Å, order 0.59", "Al–O 1.75 Å, order 0.94"], "charge_on_the_first_reactants_atoms_e": 0.16, "spin_on_them": 0.0}]}, {"whole_spin": "triplet", "tries": 336, "path": "The lowest found. A lower one may exist.", "stages": [{"saddle_between": "the reactants' complex and the products' complex, by descents on the potential, whose saddle is like this one", "imaginary_mode_cm-1": "79i", "enthalpy_over_the_free_reactants_at_298_K_kJ_mol": {"ωB97M-V": -105.7, "PW6B95-D3(BJ)": -108.1, "PBE0-D3(BJ)": -104.5, "r²SCAN-D4": -83.4, "range": "24.7 kJ/mol, 25% of their mean size", "signs": "agree"}, "of_which_zero_point_kJ_mol": 5.7, "entropy_at_298_K_J_mol_K": -200.8, "parting": ["Ni–O 2.02 Å, order 0.42", "Al–Cl 2.25 Å, order 0.89"], "forming": ["Ni–Cl 3.31 Å, order 0.04", "Al–O 1.81 Å, order 0.64; summed over that group's 2 donor atoms, 0.80"], "other_bonds_between_the_two": ["Ni–C 2.20 Å, order 0.52"], "charge_on_the_first_reactants_atoms_e": 0.25, "spin_on_them": 1.95, "structure_Å": "Ni 0.00 0.00 0.00; C 2.77 -2.11 -2.11; H 3.85 -1.95 -2.26; H 2.25 -1.91 -3.06; H 2.60 -3.16 -1.85; C 2.21 -1.21 -1.01; H 2.77 -1.43 -0.08; O 0.84 -1.43 -0.83; C 2.42 0.27 -1.35; H 1.99 0.45 -2.35; H 3.49 0.56 -1.38; N 1.68 1.12 -0.39; C 2.43 1.30 0.86; H 1.80 1.84 1.58; H 2.68 0.32 1.29; H 3.36 1.86 0.67; C 1.36 2.43 -0.97; H 0.75 2.30 -1.88; H 0.80 3.03 -0.25; H 2.29 2.97 -1.25; C 1.22 -1.37 3.69; H 0.78 -0.74 4.48; H 2.16 -0.90 3.36; H 1.45 -2.36 4.11; C 0.25 -1.49 2.52; H 0.73 -2.07 1.71; O -0.05 -0.20 2.01; C -1.05 -2.17 2.94; H -1.40 -1.71 3.88; H -0.87 -3.25 3.14; N -2.09 -1.97 1.94; C -1.80 -2.73 0.72; H -0.84 -2.42 0.26; H -1.75 -3.81 0.93; H -2.60 -2.56 -0.02; C -3.40 -2.39 2.45; H -3.43 -3.49 2.62; H -3.61 -1.89 3.40; H -4.18 -2.13 1.73; Al -1.70 0.54 1.86; C -2.14 0.47 -0.18; H -2.38 -0.44 -0.76; H -1.84 1.26 -0.89; H -3.12 0.83 0.18; C -3.14 0.71 3.19; H -2.92 0.19 4.14; H -4.11 0.32 2.83; H -3.27 1.77 3.43; Cl -0.91 2.64 1.77"}]}], "rates": {"whole_spin": "triplet", "caution": "Some of these results are doubtful; see the notes after them.", "°C": [100, 200, 300, 400], "log10_rate_constant_cm3_per_molecule_and_s": {"ωB97M-V": [-9.6, -9.5, -9.5, -9.5], "PW6B95-D3(BJ)": [-9.6, -9.5, -9.5, -9.5], "PBE0-D3(BJ)": [-9.6, -9.5, -9.5, -9.5], "r²SCAN-D4": [-9.6, -9.5, -9.6, -10.0], "range": [0.0, 0.0, 0.1, 0.5]}, "ωB97M-V_log10_chance_per_collision": [0.0, 0.0, 0.0, 0.0], "ωB97M-V_limited_at_300_°C_by": "the reactants' meeting, so this is only a ceiling, and the need to line up can make the real rate far lower", "ωB97M-V_tunnelling_factor_at_the_highest_saddle": [1.0, 1.0, 1.0, 1.0], "notes_on_the_results": {"caution": ["The singlet path has no rate, and may lie lower."]}}, "doubts": ["Some of these results are doubtful; see the notes after them."], "notes_on_the_results": {"doubts": ["A complex mixes spins (⟨S²⟩ is 0.29 in ωB97M-V, for 0), so one determinant describes it poorly, and nothing was projected out.", "A complex mixes spins (⟨S²⟩ is 0.26 in ωB97M-V, for 0), so one determinant describes it poorly, and nothing was projected out.", "A complex mixes spins (⟨S²⟩ is 0.35 in ωB97M-V, for 0), so one determinant describes it poorly, and nothing was projected out.", "The rate is the triplet path's, which the reactants in their lowest spins can reach only by a change of spin. That crossing wasn't calculated, and can make it far slower.", "Its highest saddle lies below the free reactants in electronic energy, where transition-state theory overstates the rate. No barrier was sought on the way into the complex before it.", "At 100 °C and 1 bar a complex's free energy in ωB97M-V is 70 kJ/mol under both the free reactants' and the products'. So once collisions have cooled it the pair can be held there, and the products may come far more slowly than this rate, which counts only free reactants.", "The singlet path has no rate, and may lie lower."]}, "run_times": ["search over shapes, conformers and spins, with the learned potential OrbMol-v2, 2 runs (28 to 39 atoms): 110 to 266 s each on 16 vCPUs (AMD EPYC).", "ωB97X-D3(BJ) relaxations and vibrations, and single points in four functionals, in PySCF (39 atoms): 8,293 s on 32 vCPUs (AMD EPYC).", "search over shapes, conformers and spins, with the learned potential OrbMol-v2, 2 runs (10 to 21 atoms): 28 to 101 s each on 4 vCPUs (AMD EPYC).", "ωB97X-D3(BJ) relaxations and vibrations, and single points in four functionals, in PySCF (10 atoms): 141 s on 4 vCPUs (AMD EPYC).", "ωB97X-D3(BJ) relaxations and vibrations, and single points in four functionals, in PySCF, 2 runs (21 to 28 atoms): 2,489 to 7,182 s each on 8 vCPUs (AMD EPYC, Intel Xeon).", "search for a reaction's path, with the learned potential OrbMol-v2, 2 runs (49 atoms): 4,045 to 6,240 s each on 16 vCPUs (AMD EPYC).", "a saddle search in PySCF, with no result as it passed its time limit, 2 runs: 60,004 s each on 32 vCPUs (Intel Xeon).", "a saddle search in PySCF, with no result as it passed its time limit, 2 runs: 60,004 s each on 60 vCPUs (Intel Xeon).", "ωB97X-D3(BJ) relaxation of a complex, its vibrations, and single points in four functionals, in PySCF, 3 runs (49 atoms): 29,674 to 50,583 s each on 32 vCPUs (AMD EPYC).", "a repeat in ωB97X-V in PySCF, with no result as it passed its time limit: 60,004 s on 32 vCPUs (AMD EPYC).", "search for a reaction's path, with the learned potential OrbMol-v2, 2 runs (49 atoms): 5,097 to 6,740 s each on 32 vCPUs (AMD EPYC, Intel Xeon).", "ωB97X-D3(BJ) saddle search and vibrations, and single points in four functionals, in PySCF (49 atoms): 44,358 s on 32 vCPUs (Intel Xeon)."]}